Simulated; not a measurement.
{"title": "Ordered monolayers of R–PO(OH)₂ (R = ethyl) on bare Ru(0001)", "method": "Plane-wave PAW DFT in VASP 6.6.1, at 0 K with no vibrations. rev-vdW-DF2 relaxed the structures, and r²SCAN+rVV10, optB88-vdW and BEEF-vdW are single points on those. The three vdW-DFs use VASP's recommended PAW datasets at 500 eV, and r²SCAN+rVV10 harder ones at 600 eV. The single points have real-space projectors, a dipole correction and on a metal a finer mesh of k-points than the relaxations. Smearing is Gaussian, of 0.15 eV on a metal and otherwise 0.03, and energies are extrapolated to none. At each density, rigid molecules with extended chains were packed from random starts, the learned potential PET-MAD-S with D3 relaxed and varied the best of those, and DFT relaxed the lowest few. The free molecule is the lowest of up to four conformers, with its chain extended. A second search on the potential began from the lowest arrangements of the heads and their protons that it had found with ethyl tails.", "known_errors": "This kind of calculation missed our marks against measured monolayers, each of which was compared at its measured density, or else at the one with the lowest energy per molecule. For 33 layers the change of work function was off by 0.5 to 0.6 eV (69 to 87%, by the functional), mostly too negative, which is about as poor as guessing one value. Only 8 of those were measured from a clean face, and there rev-vdW-DF2 was off by 0.4 eV (56%). The tilts of 22 were off by 23° (109%), mostly too large. The thicknesses of 13 were off by 18%, and the densities of 18 by 19%, both mostly too small. The energies are unchecked. A second, harder search of 55 random layers found a packing over 0.1 eV lower for 3 of them, by up to 0.3 eV (16%). It moved their changes of work function, which depend strongly on the packing, by about 0.14 eV (12%) on average, and by up to 1.6 eV. Finer k-points moved 16 layers' energies by at most 0.02 eV (0.3% on average). The layer is a perfect crystal with at most three molecules in its cell, on a flat face. So small a cell can space the heads unevenly, which overstates a layer's crowding. A real layer has disordered chains, domains and pinholes, and may rebuild the face, as thiolates do on Cu, Ag and Au by binding adatoms. The search started from the stated form of the head, with acidic protons free to move, so another form may be lower. No barrier to forming the layer, or to its falling apart, was calculated. The energies leave out the entropy that a gas loses on binding, and any solvent, so they don't by themselves say which density forms. ", "face": {"name": "bare Ru(0001)", "made": "The slab was cut from the bulk crystal, with 4 atomic layers. The lowest 2 are held at the bulk's places. It keeps the lattice constants of r²SCAN+rVV10, and was relaxed again in each layer's own cell."}, "molecule": {"formula": "C₂H₇O₃P", "smiles": "OP(=O)(O)CC", "R": "ethyl"}, "equation": "R–PO(OH)₂ → RPO₃H* + ½ H₂", "notation": "* marks what is on the face, and a negative energy is downhill from the clean face and the gas. A tilt is from the face's normal, and the thickness runs from the clean face's highest atom to each molecule's highest, both other than H, and is averaged over the cell's molecules. The change of work function is that of the vacuum level over the face, against that under the slab.", "layers": [{"molecules_per_nm²": 4.54, "area_per_molecule_Å²": 22.0, "molecules_in_the_cell": 2, "k_points": "5×9", "energy_of_the_equation_per_molecule_eV": {"rev-vdW-DF2": -2.21, "r²SCAN+rVV10": -2.54, "optB88-vdW": -2.34, "BEEF-vdW": -1.55}, "energy_per_area_in_rev-vdW-DF2_eV_per_nm²": -10.0, "change_of_work_function_eV": {"rev-vdW-DF2": -2.75, "r²SCAN+rVV10": -2.71, "optB88-vdW": -2.7, "BEEF-vdW": -2.51}, "work_function_of_the_clean_slab_eV": {"rev-vdW-DF2": 5.33, "r²SCAN+rVV10": 5.16, "optB88-vdW": 5.32, "BEEF-vdW": 5.23}, "thickness_Å": 5.0, "each_molecule's_bonds_to_the_face_Å": ["O–Ru 2.15, O–Ru 2.17, O–Ru 2.32", "O–Ru 2.18, O–Ru 2.22, O–Ru 2.34"], "packings_relaxed_with_the_potential": 239, "DFT's_other_packings_above_it_eV_per_molecule": [0.14, 0.25]}, {"molecules_per_nm²": 3.97, "area_per_molecule_Å²": 25.2, "molecules_in_the_cell": 1, "k_points": "8×9", "energy_of_the_equation_per_molecule_eV": {"rev-vdW-DF2": -2.15, "r²SCAN+rVV10": -2.46, "optB88-vdW": -2.29, "BEEF-vdW": -1.57}, "energy_per_area_in_rev-vdW-DF2_eV_per_nm²": -8.5, "change_of_work_function_eV": {"rev-vdW-DF2": -2.58, "r²SCAN+rVV10": -2.56, "optB88-vdW": -2.52, "BEEF-vdW": -2.35}, "work_function_of_the_clean_slab_eV": {"rev-vdW-DF2": 5.36, "r²SCAN+rVV10": 5.17, "optB88-vdW": 5.32, "BEEF-vdW": 5.23}, "thickness_Å": 4.9, "each_molecule's_bonds_to_the_face_Å": ["O–Ru 2.15, O–Ru 2.20, O–Ru 2.40"], "packings_relaxed_with_the_potential": 196, "DFT's_other_packings_above_it_eV_per_molecule": [0.14, 0.16]}, {"molecules_per_nm²": 3.17, "area_per_molecule_Å²": 31.5, "molecules_in_the_cell": 1, "k_points": "6×9", "energy_of_the_equation_per_molecule_eV": {"rev-vdW-DF2": -2.14, "r²SCAN+rVV10": -2.43, "optB88-vdW": -2.25, "BEEF-vdW": -1.56}, "energy_per_area_in_rev-vdW-DF2_eV_per_nm²": -6.8, "change_of_work_function_eV": {"rev-vdW-DF2": -2.34, "r²SCAN+rVV10": -2.34, "optB88-vdW": -2.31, "BEEF-vdW": -2.13}, "work_function_of_the_clean_slab_eV": {"rev-vdW-DF2": 5.35, "r²SCAN+rVV10": 5.17, "optB88-vdW": 5.32, "BEEF-vdW": 5.23}, "thickness_Å": 4.9, "each_molecule's_bonds_to_the_face_Å": ["O–Ru 2.16, O–Ru 2.18, O–Ru 2.41"], "packings_relaxed_with_the_potential": 191, "DFT's_other_packings_above_it_eV_per_molecule": [0.0, 0.14]}], "between_the_densities": {"molecules_per_nm²_with_the_lowest_energy_per_molecule": {"rev-vdW-DF2": 4.54, "r²SCAN+rVV10": 4.54, "optB88-vdW": 4.54, "BEEF-vdW": 3.97}, "one_density_is_within_0.05_eV_of_the_lowest_in_every_method": true, "energy_of_each_added_molecule_eV": {"from 3.17 to 3.97 per nm²": {"rev-vdW-DF2": -2.2, "r²SCAN+rVV10": -2.6, "optB88-vdW": -2.4, "BEEF-vdW": -1.6}, "from 3.97 to 4.54 per nm²": {"rev-vdW-DF2": -2.6, "r²SCAN+rVV10": -3.1, "optB88-vdW": -2.7, "BEEF-vdW": -1.4}}, "note": "An added molecule's energy is a small difference between two layers, which magnifies their errors several times."}, "structure_of_one_layer": {"molecules_per_nm²": 4.54, "cell_Å": [[-9.44, 2.336, 0.0], [0.0, -4.671, 0.0], [0.0, 0.0, 30.0]], "atoms_Å": ["Ru -6.74 -0.78 1.00 held", "Ru -5.39 -1.56 3.13 held", "Ru -6.74 -0.78 5.27", "Ru -5.41 -1.57 7.33", "Ru -8.09 1.56 1.00 held", "Ru -6.74 0.78 3.13 held", "Ru -8.09 1.55 5.27", "Ru -6.74 0.78 7.29", "Ru -4.05 -0.78 1.00 held", "Ru -2.70 -1.56 3.13 held", "Ru -4.04 -0.78 5.28", "Ru -2.69 -1.56 7.35", "Ru -5.39 -3.11 1.00 held", "Ru -4.05 0.78 3.13 held", "Ru -5.39 -3.12 5.27", "Ru -4.07 0.77 7.33", "Ru -1.35 -0.78 1.00 held", "Ru 0.00 -1.56 3.13 held", "Ru -1.35 -0.78 5.29", "Ru 0.01 -1.56 7.32", "Ru -2.70 -3.11 1.00 held", "Ru -1.35 -3.89 3.13 held", "Ru -2.70 -3.11 5.29", "Ru -1.35 -3.89 7.33", "Ru 0.00 -3.11 1.00 held", "Ru -8.09 -1.56 3.13 held", "Ru 0.00 -3.12 5.28", "Ru -8.06 -1.56 7.33", "O -0.02 -1.61 9.49", "P 0.21 -3.03 10.00", "O 1.44 -3.75 9.48", "O -1.11 -3.92 9.64", "C 0.32 -2.95 11.80", "C 1.62 -2.26 12.23", "H -0.90 -4.91 9.72", "H 0.26 -3.97 12.21", "H -0.57 -2.40 12.17", "H 2.48 -2.87 11.90", "H 1.67 -2.14 13.32", "H 1.72 -1.27 11.76", "O -4.30 0.64 9.54", "P -4.00 -0.78 10.05", "O -2.74 -1.44 9.53", "O -5.27 -1.69 9.66", "C -3.97 -0.73 11.86", "C -2.74 -0.02 12.42", "H -5.01 -2.69 9.73", "H -4.04 -1.77 12.22", "H -4.90 -0.22 12.17", "H -1.83 -0.58 12.19", "H -2.81 0.09 13.51", "H -2.63 0.98 11.98"]}, "run_times": ["rev-vdW-DF2 relaxation of a molecule in VASP, with the learned potential PET-MAD-S choosing the steps, 4 runs (13 atoms): 267 to 463 s each on 32 vCPUs (AMD EPYC, Intel Xeon).", "single points of a molecule in VASP, in rev-vdW-DF2, optB88-vdW, BEEF-vdW (13 atoms): 203 s on 32 vCPUs (Intel Xeon).", "single points of a molecule in VASP, in r²SCAN+rVV10 (13 atoms): 279 s on 32 vCPUs (AMD EPYC).", "rev-vdW-DF2 relaxation of a molecule in VASP, with the learned potential PET-MAD-S choosing the steps (2 atoms): 160 s on 8 vCPUs (AMD EPYC).", "single points of a molecule in VASP, in rev-vdW-DF2, optB88-vdW, BEEF-vdW (2 atoms): 206 s on 8 vCPUs (AMD EPYC).", "single points of a molecule in VASP, in r²SCAN+rVV10 (2 atoms): 183 s on 8 vCPUs (AMD EPYC).", "search over packings with the learned potential PET-MAD-S and D3, 5 runs (52 atoms): 262 to 362 s each on 32 vCPUs (AMD EPYC, Intel Xeon).", "rev-vdW-DF2 relaxation in VASP, with the learned potential PET-MAD-S choosing the steps, 3 runs (52 atoms): 1,433 to 2,305 s each on 32 vCPUs (AMD EPYC, Intel Xeon).", "rev-vdW-DF2 relaxation in VASP, with the learned potential PET-MAD-S choosing the steps, 14 runs (16 to 32 atoms): 525 to 2,504 s each on 16 vCPUs (AMD EPYC, Intel Xeon).", "single points in VASP, in rev-vdW-DF2, optB88-vdW, BEEF-vdW, 2 runs (52 atoms): 3,247 to 3,850 s each on 32 vCPUs (AMD EPYC).", "single points in VASP, in rev-vdW-DF2, optB88-vdW, BEEF-vdW, 8 runs (16 to 32 atoms): 2,160 to 5,524 s each on 16 vCPUs (AMD EPYC, Intel Xeon).", "single points in VASP, in r²SCAN+rVV10, 6 runs (16 to 52 atoms): 1,520 to 3,636 s each on 32 vCPUs (AMD EPYC, Intel Xeon).", "single points in VASP, in rev-vdW-DF2, with spin (52 atoms): 1,196 s on 32 vCPUs (AMD EPYC).", "search over packings with the learned potential PET-MAD-S and D3, 10 runs (28 to 32 atoms): 126 to 260 s each on 16 vCPUs (AMD EPYC).", "single points in VASP, in rev-vdW-DF2, with spin, 2 runs (28 to 32 atoms): 802 to 810 s each on 16 vCPUs (Intel Xeon)."]}